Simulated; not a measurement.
{"series": "Local modes of B_Si–v_C(+1) across hosts", "what_changes": "the host", "about": "These values are gathered from the members' own records, and the series may have further members that aren't given here. A pair of members is compared in the methods that have both. The methods disagree on it if two put it in opposite orders, each by more than any stated margin, and it's otherwise too close to tell if one is within that margin. Signs are counted likewise. A percentage is null where the mean size is within the margin. Agreement between methods doesn't show that they're right.", "quantities": [{"quantity": "the harmonic wavenumber of the highest local vibrational mode of the defect's light atoms and their neighbours, in cm⁻¹", "methods_and_checks": ["Plane-wave PAW DFT in VASP, by finite displacements, in cells of 64 to 224 sites. Each method relaxes the defect itself, on one fixed lattice. A mode counts as local only outside the host's phonon bands, so a defect with none may still vibrate faster than one whose mode lies in a gap between them. Another method's value is for the mode that is highest in r²SCAN, though it may not be that method's own highest. It's r²SCAN's value times their ratio, which may be from a smaller cell or fewer k-points. A small v is a vacancy. For modes of heavier atoms, r²SCAN passed a check against 45 measured lines in semiconductors, with none in an oxide. It found no mode for one. Its harmonic values of the rest were 2.0% off on average and 9% at worst, and its changes between defects in one host were 8% off, with the right sign in 269 of the 270 that were over 3%. HSE06 was about 2% off, and PBEsol and RPBE 3 to 4% too low."], "members": [{"member": "3C-SiC", "note": "In r²SCAN it lies in the gap between the host's phonon bands, from 644 to 743 cm⁻¹. It's mostly a motion of the atoms about the light ones.", "r²SCAN": 696.0, "HSE06": 701.0, "PBEsol": 687.0, "RPBE": 691.0}, {"member": "4H-SiC", "note": "In r²SCAN it lies in the gap between the host's phonon bands, from 627 to 740 cm⁻¹. It's mostly a motion of the atoms about the light ones.", "r²SCAN": 692.0, "HSE06": 696.0, "PBEsol": 683.0, "RPBE": 686.0}], "agreement": {"margin": 10.0, "all methods": {"on_each_member's_sign": {"agree": 2, "disagree": 0}, "on_each_pair's_order": {"agree": 0, "disagree": 0, "too_close_to_tell": 1}}, "HSE06 against r²SCAN": {"on_each_member's_sign": {"agree": 2, "disagree": 0}, "on_each_pair's_order": {"agree": 0, "disagree": 0, "too_close_to_tell": 1}, "mean_difference": 4.5, "mean_absolute_difference_as_percent_of_the_mean_size": 0.6, "mean_absolute_difference_in_changes_between_members_as_percent_of_their_mean_size": null}, "PBEsol against r²SCAN": {"on_each_member's_sign": {"agree": 2, "disagree": 0}, "on_each_pair's_order": {"agree": 0, "disagree": 0, "too_close_to_tell": 1}, "mean_difference": -9.0, "mean_absolute_difference_as_percent_of_the_mean_size": 1.3, "mean_absolute_difference_in_changes_between_members_as_percent_of_their_mean_size": null}, "RPBE against r²SCAN": {"on_each_member's_sign": {"agree": 2, "disagree": 0}, "on_each_pair's_order": {"agree": 0, "disagree": 0, "too_close_to_tell": 1}, "mean_difference": -5.5, "mean_absolute_difference_as_percent_of_the_mean_size": 0.8, "mean_absolute_difference_in_changes_between_members_as_percent_of_their_mean_size": null}}}]}